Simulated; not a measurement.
{"formula": "CaAcAl3O7", "space_group": "P2_1", "property": "elastic stiffness", "method": {"name": "r²SCAN, from the stresses under strains of about 1% with the atoms relaxed, at 0 K", "program": "dft", "known_error": "In our tests of r²SCAN on semiconductors and insulators without moments, the bulk modulus was typically 6% from the measured one (167 crystals), and the shear modulus 4%, mostly too high (57)."}, "notes": ["The constants are the independent ones, in Voigt's notation, with x along a and y in the plane of a and b.", "The first three moduli are a polycrystal's, as Hill's means of Reuss's and Voigt's bounds, and they give the sound speeds and the Debye temperature. The hydrostatic bulk modulus is a single crystal's, in the limit of zero pressure. The minimum conductivity is Cahill's estimate of what vibrations alone would carry in the same solid fully disordered, at high temperature, and isn't the crystal's.", "An elastically stable crystal can still have unstable vibrations.", "The values leave out spin–orbit coupling.", "The remaining notes are on the crystal's structure and ground state.", "The gap in r²SCAN is typically 20 to 30% too narrow, by our tests."], "structure": {"cell": {"a": 5.225, "b": 7.884, "c": 7.857, "beta": 90.77}, "sites": [["Ca", "2a", 0.0192, 0, 0.4167], ["Al", "2a", 0.4602, 0.4755, 0.8783], ["Al", "2a", 0.4641, 0.1889, 0.5935], ["Al", "2a", 0.4984, 0.8309, 0.7563], ["Ac", "2a", 0.0028, 0.6675, 0.0987], ["O", "2a", 0.2039, 0.6846, 0.3966], ["O", "2a", 0.2085, 0.9653, 0.1136], ["O", "2a", 0.3068, 0.6719, 0.846], ["O", "2a", 0.3119, 0.408, 0.0711], ["O", "2a", 0.3157, 0.2289, 0.3964], ["O", "2a", 0.316, -0.0001, 0.6694], ["O", "2a", 0.3232, 0.3435, 0.7248]], "relaxed_in": "r²SCAN", "starting_structure": "a guess, made by putting other elements into another crystal's structure, and relaxing or resizing it with learned potentials"}, "values": {"bulk_modulus_GPa": 116, "shear_modulus_GPa": 55.7, "young_modulus_GPa": 144, "poisson_ratio": 0.29, "elastically_stable": true, "elastic_constants_GPa": {"C11": 188, "C12": 68.0, "C13": 70.3, "C22": 201, "C23": 88.7, "C33": 202, "C44": 74.9, "C55": 46.4, "C66": 42.9, "C15": -1.0, "C25": 5.4, "C35": -4.7, "C46": 3.9}, "density_g_per_cm3": 4.72, "hydrostatic_bulk_modulus_GPa": 115, "bulk_modulus_bounds_GPa": [115, 116], "shear_modulus_bounds_GPa": [54.4, 57.1], "universal_anisotropy_index": 0.26, "bulk_over_shear_modulus": 2.08, "young_moduli_along_x_y_z_GPa": [155, 153, 152], "linear_compressibilities_along_x_y_z_per_TPa": [3.38, 2.68, 2.6], "longitudinal_sound_speed_km_per_s": 6.35, "transverse_sound_speed_km_per_s": 3.44, "mean_sound_speed_km_per_s": 3.83, "debye_temperature_K": 480, "minimum_lattice_thermal_conductivity_W_per_m_K": 1.3}, "ground_state": {"method": "r²SCAN", "program": "dft", "energy_above_hull_meV_per_atom": 3, "magnetic_order": "none"}, "run_times": {"this_property": ["r²SCAN relaxation in a fixed cell for the elastic constants, 9 runs (24 atoms, 54 k-points): from 39 s (6 steps) to 7.1 min (7 steps) on 16 vCPUs, summing to 15 min."]}}